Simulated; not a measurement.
{"material": "P-6m2 WN(0001) on Pnna BiTaO₄(010)", "family": "metals on semiconductors and insulators", "design": {"substrate": "BiTaO4", "film": "WN", "fit": 1}, "method": "One abrupt interface between two stoichiometric slabs in vacuum, at 0 K, with the film strained to the substrate. Indices are on the axes of each space group's standard setting. Each crystal was relaxed beforehand in r²SCAN+rVV10 in VASP. The learned potential PET-MAD ranked its faces and endings, and with D3 chose the arrangement, and but for magnetic metals and some other magnets set the film's thinning and inner displacements and each slab's far face, which DFT holds as they are. r²SCAN+rVV10 in our DFT code (PAW, 480 eV, dipole correction) relaxed up to 6 Å on each side of the interface, and the same atoms of each slab alone, for up to three pairs of endings. The values are those of the pair with the highest work of separation less the cost of its two cuts, which is the potential's less what the bare slabs gain in DFT. Band edges are those of the unstrained bulk crystals in HSE06, plus any spin–orbit shift from r²SCAN in VASP, lined up by the atoms' potentials in each slab's middle, and followed to the interface along any field there.", "check_against_measurements": {"summary": "The barriers were compared with published measurements on 249 pairs, whatever face was measured and with a pair's two barriers related by its measured gap, and were 0.45 eV off for electrons and 0.53 for holes (root mean square), with the largest misses on wide gaps. Their differences between two substrates under one metal beat predicting none, though for electrons only narrowly without the gaps of over 5 eV, but those between two metals on one substrate didn't: they were 0.44 eV off against 0.38, though 70% of those measured at 0.2 eV or more had the right sign. The works were compared with those of 62 pairs, mostly from liquid drops on ceramics or glass and then raised by 28% (the median by which the solid metals' calculated surface energies exceed their liquids' measured surface tensions), and were 0.76 J/m² too high on average, most of all on nitrides, SiC and diamond, and their differences were worse than predicting none (1.04 against 0.54 J/m²). The dipole is unchecked. Where two metals' barriers were calculated to differ by 0.65 eV or more, the measured difference was typically a third of that, so a ranking of metals is the calculation's, and may not hold in real contacts. The 25 electron barriers that were calculated at 0.6 eV or less, with 1.5 eV or more for holes, were 0.5 eV too low on average. About a fifth of the library was added after this comparison: most of its magnets, ordered alloys and semimetals, every crystal of over 24 atoms, and those with Pr, Nd or a noble gas. Eleven electron barriers with those metals, seven of them Cr's, were then 0.77 eV off, or 0.43 without Cr on BN, which was 2.2 eV too low. Three more were stopped unfinished.", "properties": {"electron barrier": {"bar": "missed, with an error in a change of substrate of 0.63 eV, against a bar of 0.40 and 1.31 for predicting no change", "least_change_taken_as_resolved": "0.65 eV"}, "hole barrier": {"bar": "missed, with an error in a change of substrate of 0.80 eV, against a bar of 0.40 and 1.71 for predicting no change", "least_change_taken_as_resolved": "0.8 eV"}}, "failed": {"a barrier's change between two metals on one substrate": "an error of 0.44 eV, against a bar of 0.40 and 0.38 for predicting no change", "work of separation": "an error in a change of 1.04 J/m², against a bar of 0.45 and 0.54 for predicting no change"}}, "known_limit": "Against measurements of liquid metals on crystals with a gap, this method's works of separation did worse than predicting no change. They are those of ideal, clean faces, and can be many times the measured ones, above all on diamond, SiC and nitrides.", "warnings": ["Nothing tests how far the two crystals would react in time, or whether this interface could be grown. Other faces, endings or oxygen contents can give very different values."], "caution": "Some of these results are doubtful; see the notes after them.", "substrate": {"formula": "BiTaO4", "space_group": "Pnna", "lattice_lengths_A": [5.634, 11.756, 4.963], "face": "(010)", "cells_in_the_ending": 1, "outer_planes_before_relaxing": "Bi, O₂ at 1.1 Å, O₂ at 2.3 Å, Ta₂ at 2.9 Å (the cut goes through a plane of Bi₂, and leaves it partly filled, with Bi)", "on_the_relaxed_bare_face": "each element's outermost atom lies at a depth of 0.0 Å for Bi, 0.4 Å for O and 2.2 Å for Ta", "hse06_gap_eV": 4.21, "r2scan_rvv10_gap_without_spin_orbit_coupling_eV": 3.47, "spin_orbit_coupling_included": true, "bare_ionisation_energy_eV": 5.95, "bare_electron_affinity_eV": 1.74}, "film": {"formula": "WN", "space_group": "P-6m2", "lattice_lengths_A": [2.845, 2.845, 2.888], "face": "(0001)", "cells_in_the_ending": 1, "outer_planes_before_relaxing": "W, N at 1.4 Å, W at 2.9 Å", "on_the_relaxed_bare_face": "each element's outermost atom lies at a depth of 0.0 Å for W and 1.4 Å for N", "note": "The lattice lengths are the unstrained crystal's, and the bare levels the strained film's.", "bare_work_function_eV": 5.25}, "fit": "4 cells of WN(0001) on 1 of BiTaO₄(010), with [10-10] along [001], in 28.0 Å² and 80 atoms; the film is strained by +0.7% and −1.0% in the plane and +0.2% along its normal", "values": {"electron_barrier_eV": 1.96, "hole_barrier_eV": 2.25, "work_of_separation_J_per_m2": 0.74, "shortest_distance_across_A": 2.73, "interface_dipole_eV": 1.56}, "standard_errors": {}, "definitions": {"electron_barrier_eV": "The substrate's conduction edge less the Fermi level.", "hole_barrier_eV": "The Fermi level less the substrate's valence edge.", "work_of_separation_J_per_m2": "The energy to part the interface into two relaxed slabs, with the film still strained.", "shortest_distance_across_A": "The shortest distance between an atom of the substrate and one of the film.", "interface_dipole_eV": "How far joining raises the film's levels against the substrate's, from where a common vacuum level puts them."}, "search": ["the learned potential PET-MAD, with D3's dispersion, relaxed 32 placings of 2 pairs of endings, and has a work of separation of 0.54 J/m² for this one", "BiTaO₄ ends, before relaxing and in one cell of its face, in Bi, O₂ at 1.1 Å, O₂ at 2.3 Å, Ta₂ at 2.9 Å (the cut goes through a plane of Bi₂, and leaves it partly filled, with Bi)", "WN ends, before relaxing and in one cell of its face, in W, N at 1.4 Å, W at 2.9 Å"], "other_endings": ["in the same DFT with WN ending in N, W at 1.4 Å, N at 2.9 Å, which ranks 0.22 J/m² behind: electron barrier 3.61 eV, hole barrier 0.60 eV, dipole +1.80 eV and work of separation 0.53 J/m², with a bare work function of 7.16 eV for WN and N–Bi nearest across (its joined cell's furthest atom, of Bi, moved 0.75 Å; less sure, for charge in r²SCAN's own bands)"], "bonding": "shortest distance across 2.73 Å (W–Bi, the film's atom first); contacts within 1.17 times their covalent radii and 0.7 Å of both atoms' shortest: W–Bi 3.6 per nm² at 2.73 Å", "structure": {"cell_A": [[4.963, 0.0, 0.0], [0.0, 5.634, 0.0], [0.0, 0.0, 48.0]], "symbols": "Bi O O O O Ta Ta O O O O Bi Bi O O O O Ta Ta O O O O Bi Bi O O O O Ta Ta O O O O Bi Bi O O O O Ta Ta O O O O Bi N W N W N W N W N W N W N W N W N W N W N W N W N W N W N W N W", "substrate_atoms": 48, "positions_from_the_learned_potential_A": [[3.58, 4.12, 6.56], [0.3, 5.0, 7.28], [4.35, 2.3, 7.14], [2.44, 0.7, 8.39], [2.58, 3.68, 8.37], [3.71, 1.94, 8.94], [1.13, 4.87, 9.03], [4.94, 0.69, 9.71], [0.06, 3.45, 9.66], [2.02, 5.13, 10.81], [2.87, 2.34, 10.71], [3.6, 4.23, 11.91], [1.36, 1.41, 11.91], [2.92, 0.49, 13.05], [2.04, 3.31, 13.05], [4.93, 4.84, 14.2], [0.04, 2.02, 14.2], [1.24, 3.58, 14.85], [3.72, 0.76, 14.85], [2.52, 4.84, 15.49], [2.45, 2.02, 15.49], [4.52, 0.49, 16.64], [0.44, 3.31, 16.64], [3.84, 4.23, 17.78], [1.12, 1.41, 17.78], [0.44, 5.14, 18.93], [4.52, 2.33, 18.93], [2.45, 0.79, 20.08], [2.52, 3.61, 20.08], [3.72, 2.05, 20.72], [1.24, 4.87, 20.72], [0.04, 0.79, 21.37], [4.93, 3.61, 21.37], [2.04, 5.14, 22.52], [2.92, 2.33, 22.52], [3.6, 4.23, 23.66], [1.36, 1.41, 23.66], [2.93, 0.49, 24.78], [2.08, 3.3, 24.85], [4.88, 4.81, 25.87], [0.03, 2.04, 25.92], [1.24, 3.66, 26.63], [3.82, 0.71, 26.56], [2.41, 4.98, 27.23], [2.48, 2.01, 27.21], [4.66, 0.47, 28.31], [0.52, 3.24, 28.38], [1.37, 1.44, 29.01], [0.4, 4.2, 41.44], [2.03, 4.2, 40.31], [0.37, 4.2, 38.77], [2.02, 4.2, 37.4], [0.38, 4.2, 35.96], [2.04, 4.2, 34.52], [0.39, 4.2, 33.16], [2.05, 4.19, 31.71], [0.4, 1.38, 41.44], [2.03, 1.38, 40.31], [0.37, 1.38, 38.77], [2.02, 1.38, 37.4], [0.37, 1.38, 35.97], [2.04, 1.38, 34.54], [0.4, 1.38, 33.15], [2.04, 1.37, 31.69], [2.88, 5.61, 41.44], [4.52, 5.6, 40.31], [2.86, 5.6, 38.77], [4.5, 5.6, 37.4], [2.86, 5.6, 35.97], [4.52, 5.61, 34.52], [2.87, 5.61, 33.15], [4.52, 5.6, 31.71], [2.88, 2.79, 41.44], [4.52, 2.79, 40.31], [2.86, 2.79, 38.77], [4.5, 2.79, 37.4], [2.86, 2.79, 35.97], [4.52, 2.79, 34.51], [2.87, 2.78, 33.15], [4.53, 2.82, 31.71]], "relaxed_positions_A": [[3.58, 4.12, 6.56], [0.3, 5.0, 7.28], [4.35, 2.3, 7.14], [2.44, 0.7, 8.39], [2.58, 3.68, 8.37], [3.71, 1.94, 8.94], [1.13, 4.87, 9.03], [4.94, 0.69, 9.71], [0.06, 3.45, 9.66], [2.02, 5.13, 10.81], [2.87, 2.34, 10.71], [3.6, 4.23, 11.91], [1.36, 1.41, 11.91], [2.92, 0.49, 13.05], [2.04, 3.31, 13.05], [4.93, 4.84, 14.2], [0.04, 2.02, 14.2], [1.24, 3.58, 14.85], [3.72, 0.76, 14.85], [2.52, 4.84, 15.49], [2.45, 2.02, 15.49], [4.52, 0.49, 16.64], [0.44, 3.31, 16.64], [3.84, 4.23, 17.78], [1.12, 1.41, 17.78], [0.44, 5.14, 18.93], [4.52, 2.33, 18.93], [2.45, 0.79, 20.08], [2.52, 3.61, 20.08], [3.72, 2.05, 20.72], [1.24, 4.87, 20.72], [0.04, 0.79, 21.37], [4.93, 3.61, 21.37], [2.04, 5.14, 22.52], [2.92, 2.33, 22.52], [3.6, 4.23, 23.66], [1.36, 1.41, 23.66], [2.93, 0.49, 24.78], [2.09, 3.31, 24.88], [4.8, 4.71, 25.92], [0.1, 1.97, 25.94], [1.24, 3.63, 26.67], [3.84, 0.7, 26.55], [2.29, 5.09, 27.29], [2.56, 2.06, 27.2], [4.63, 0.43, 28.31], [0.58, 3.14, 28.39], [1.45, 1.27, 28.91], [0.4, 4.04, 41.38], [2.04, 4.03, 40.25], [0.38, 4.03, 38.71], [2.02, 4.03, 37.34], [0.38, 4.03, 35.9], [2.07, 4.04, 34.46], [0.38, 4.04, 33.03], [2.0, 4.02, 31.64], [0.4, 1.22, 41.38], [2.04, 1.22, 40.25], [0.38, 1.22, 38.71], [2.02, 1.22, 37.34], [0.37, 1.22, 35.93], [2.05, 1.21, 34.45], [0.4, 1.22, 33.04], [2.01, 1.21, 31.57], [2.88, 5.44, 41.38], [4.52, 5.44, 40.25], [2.86, 5.44, 38.71], [4.5, 5.44, 37.34], [2.87, 5.44, 35.92], [4.51, 5.45, 34.45], [2.86, 5.45, 33.04], [4.49, 5.43, 31.62], [2.88, 2.63, 41.38], [4.52, 2.63, 40.25], [2.86, 2.63, 38.71], [4.5, 2.63, 37.34], [2.87, 2.63, 35.91], [4.51, 2.62, 34.45], [2.86, 2.62, 33.04], [4.48, 2.66, 31.64]], "largest_force_eV_per_A": 0.04}, "notes_on_the_results": {"warnings": ["BiTaO₄'s bare levels, and so the dipole, are those of its partly filled plane, and may be far from a real surface's. So may the line-up, where the crystals hardly bond."]}, "run_times": ["structure search with the learned potential PET-MAD and D3 (80 atoms): 151 s on 16 vCPUs (AMD EPYC).", "r²SCAN+rVV10 potentials and edges of a bulk crystal in our DFT code (24 atoms): 6 s on 16 vCPUs (AMD EPYC).", "HSE06 band edges of a bulk crystal in our DFT code (24 atoms): 16 s on 60 vCPUs (AMD EPYC).", "r²SCAN+rVV10 relaxation of a slab in our DFT code, 5 runs (32 to 80 atoms): 37 to 415 s each on 16 vCPUs (AMD EPYC, Intel Xeon).", "r²SCAN+rVV10 single point of a slab in our DFT code, 5 runs (32 to 80 atoms): 27 to 160 s each on 16 vCPUs (AMD EPYC, Intel Xeon)."]}